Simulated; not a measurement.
{"series": "Adsorption of water and the alcohols, ROH, on amorphous Si₃N₄ with 4.3 NH₂ and 4.3 NH per nm², beyond DFT", "what_changes": "the group R", "about": "These values are gathered from the members' own records, and the series may have further members that aren't given here. A pair of members is compared in the methods that have both. The methods disagree on it if two put it in opposite orders, each by more than any stated margin, and it's otherwise too close to tell if one is within that margin. Signs are counted likewise. A percentage is null where the mean size is within the margin. Agreement between methods doesn't show that they're right.", "quantities": [{"quantity": "adsorption energy, in eV", "methods_and_checks": ["Plane-wave PAW DFT, with one adsorbate in a periodic slab's cell. A learned potential proposed the poses, r²SCAN+rVV10 relaxed the best, and the other functionals took its lowest structure, which they relaxed again on metals and left as it was elsewhere, so another form may be lower in them. Each value is for the lowest structure found in which the adsorbate stays whole, counted from the clean slab and the free adsorbate, and is negative for binding. A member that reacted in every start, or in effect in its lowest structure, is missing. Reactions weren't searched for and no barrier was calculated, so a member with no remark on a lower product may be only metastable too. Members can also differ in their cell, as each one's coverage shows, and unlike surfaces in their slab's thickness and in how fully they're ended. The methods beyond DFT are single points on r²SCAN+rVV10's structures. The RPA takes the whole slab and PBEsol's orbitals, and rSE adds renormalised single excitations. A CCSD(T)-corrected value is RPA+rSE's on the slab, or failing that r²SCAN+rVV10's, plus CCSD(T)'s difference from it on a capped cluster."], "members": [{"member": "H2O", "note": "0.9 per nm²; hydrogen-bonded; counted from a metastable form of the clean slab; in r²SCAN+rVV10 its class is unchecked against measurements; in CCSD(T) its class is unchecked against measurements", "CCSD(T)-corrected": -0.68, "RPA+rSE": -0.7, "RPA": -0.58, "r²SCAN+rVV10": -0.75, "rev-vdW-DF2": -0.71, "RPBE-D3": -0.7, "HSE06-D3": -0.76, "ωB97M-V": -0.7}, {"member": "EtOH", "note": "0.9 per nm²; hydrogen-bonded; counted from a metastable form of the clean slab; in r²SCAN+rVV10 its class is unchecked against measurements; in CCSD(T) its class is unchecked against measurements", "CCSD(T)-corrected": -0.73, "RPA+rSE": -0.79, "RPA": -0.64, "r²SCAN+rVV10": -0.84, "rev-vdW-DF2": -0.78, "RPBE-D3": -0.81, "HSE06-D3": -0.83, "ωB97M-V": -0.83}], "agreement": {"margin": 0.05, "all methods": {"on_each_member's_sign": {"agree": 2, "disagree": 0}, "on_each_pair's_order": {"agree": 0, "disagree": 0, "too_close_to_tell": 1}}, "RPA+rSE against CCSD(T)-corrected": {"on_each_member's_sign": {"agree": 2, "disagree": 0}, "on_each_pair's_order": {"agree": 0, "disagree": 0, "too_close_to_tell": 1}, "mean_difference": -0.04, "mean_absolute_difference_as_percent_of_the_mean_size": 5.7, "mean_absolute_difference_in_changes_between_members_as_percent_of_their_mean_size": null}, "RPA against CCSD(T)-corrected": {"on_each_member's_sign": {"agree": 2, "disagree": 0}, "on_each_pair's_order": {"agree": 0, "disagree": 0, "too_close_to_tell": 1}, "mean_difference": 0.095, "mean_absolute_difference_as_percent_of_the_mean_size": 13.5, "mean_absolute_difference_in_changes_between_members_as_percent_of_their_mean_size": null}, "r²SCAN+rVV10 against CCSD(T)-corrected": {"on_each_member's_sign": {"agree": 2, "disagree": 0}, "on_each_pair's_order": {"agree": 0, "disagree": 0, "too_close_to_tell": 1}, "mean_difference": -0.09, "mean_absolute_difference_as_percent_of_the_mean_size": 12.8, "mean_absolute_difference_in_changes_between_members_as_percent_of_their_mean_size": null}, "rev-vdW-DF2 against CCSD(T)-corrected": {"on_each_member's_sign": {"agree": 2, "disagree": 0}, "on_each_pair's_order": {"agree": 0, "disagree": 0, "too_close_to_tell": 1}, "mean_difference": -0.04, "mean_absolute_difference_as_percent_of_the_mean_size": 5.7, "mean_absolute_difference_in_changes_between_members_as_percent_of_their_mean_size": null}, "RPBE-D3 against CCSD(T)-corrected": {"on_each_member's_sign": {"agree": 2, "disagree": 0}, "on_each_pair's_order": {"agree": 0, "disagree": 0, "too_close_to_tell": 1}, "mean_difference": -0.05, "mean_absolute_difference_as_percent_of_the_mean_size": 7.1, "mean_absolute_difference_in_changes_between_members_as_percent_of_their_mean_size": null}, "HSE06-D3 against CCSD(T)-corrected": {"on_each_member's_sign": {"agree": 2, "disagree": 0}, "on_each_pair's_order": {"agree": 0, "disagree": 0, "too_close_to_tell": 1}, "mean_difference": -0.09, "mean_absolute_difference_as_percent_of_the_mean_size": 12.8, "mean_absolute_difference_in_changes_between_members_as_percent_of_their_mean_size": null}, "ωB97M-V against CCSD(T)-corrected": {"on_each_member's_sign": {"agree": 2, "disagree": 0}, "on_each_pair's_order": {"agree": 0, "disagree": 0, "too_close_to_tell": 1}, "mean_difference": -0.06, "mean_absolute_difference_as_percent_of_the_mean_size": 8.5, "mean_absolute_difference_in_changes_between_members_as_percent_of_their_mean_size": null}}}]}